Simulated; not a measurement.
{"material": "C2/c Ta₂O₅(100) on Cmce BaSiN₂(010)", "family": "junctions of semiconductors and insulators", "design": {"substrate": "BaSiN2", "film": "Ta2O5", "fit": 1}, "method": "One abrupt interface between two stoichiometric slabs in vacuum, at 0 K, with the film strained to the substrate. Indices are on the axes of each space group's standard setting. Each crystal was relaxed beforehand in r²SCAN+rVV10 in VASP. The learned potential PET-MAD ranked its faces and endings, and with D3 chose the arrangement, and but for magnetic metals and some other magnets set the film's thinning and inner displacements and each slab's far face, which DFT holds as they are. r²SCAN+rVV10 in our DFT code (PAW, 480 eV, dipole correction) relaxed up to 6 Å on each side of the interface, and the same atoms of each slab alone, for up to three pairs of endings. The values are those of the pair with the highest work of separation less the cost of its two cuts, which is the potential's less what the bare slabs gain in DFT. Band edges are those of the unstrained bulk crystals in HSE06, plus any spin–orbit shift from r²SCAN in VASP, lined up by the atoms' potentials in each slab's middle, and followed to the interface along any field there.", "check_against_measurements": {"summary": "The valence offsets were compared with published measurements on 103 pairs, whatever face was measured, and the conduction offsets on 40, many of them derived from measured gaps. They were 0.91 and 0.93 eV off (root mean square). Half of the valence offsets were within 0.38 eV, but 19 missed by over 1 eV, and the worst by 3.9 eV. Sorted afterwards, those with a face that is said to be made neutral by a partly filled plane, or with a warning of a field, did no better than predicting no change, and those with a gap of over 6 eV were about 1.2 eV off. The work and the dipole are unchecked. About a fifth of the library was added after this comparison: most of its magnets, ordered alloys and semimetals, every crystal of over 24 atoms, and those with Pr, Nd or a noble gas.", "properties": {"valence offset": {"bar": "missed, with a mean error in a change of 0.92 eV, against a bar of 0.35 and 1.76 for predicting no change", "least_change_taken_as_resolved": "0.95 eV"}, "conduction offset": {"bar": "missed, with a mean error in a change of 0.70 eV, against a bar of 0.35 and 1.42 for predicting no change", "least_change_taken_as_resolved": "0.95 eV"}}}, "known_limit": "Our DFT code often warns that a k-mesh, which is shifted off Γ, lacks the crystal's symmetry. For 107 bulk crystals with that warning, the HSE06 gaps were within 0.1 eV of VASP's. Its effect on the slabs is untested.", "warnings": ["This is the B form of Ta₂O₅, which is made under pressure, and not the form of usual films.", "Nothing tests how far the two crystals would react in time, or whether this interface could be grown. Other faces, endings or oxygen contents can give very different values."], "caution": "Some of these results are doubtful; see the notes after them.", "substrate": {"formula": "BaSiN2", "space_group": "Cmce", "lattice_lengths_A": [5.599, 11.371, 7.574], "face": "(010)", "cells_in_the_ending": 1, "outer_planes_before_relaxing": "Ba₂, N₄ at 0.7 Å, Si₂ at 1.3 Å, Si₂ at 2.4 Å", "on_the_relaxed_bare_face": "each element's outermost atom lies at a depth of 0.0 Å for Ba, 0.6 Å for N and 1.2 Å for Si", "hse06_gap_eV": 4.14, "r2scan_rvv10_gap_without_spin_orbit_coupling_eV": 3.4, "spin_orbit_coupling_included": true, "bare_ionisation_energy_eV": 2.33, "bare_electron_affinity_eV": -1.8}, "film": {"formula": "Ta2O5", "space_group": "C2/c", "lattice_lengths_A": [12.798, 4.838, 5.511], "face": "(100)", "cells_in_the_ending": 1, "outer_planes_before_relaxing": "O₂, Ta₂ at 0.8 Å, O₂ at 1.2 Å, O₂ at 2.5 Å", "on_the_relaxed_bare_face": "each element's outermost atom lies at a depth of 0.0 Å for O and 0.7 Å for Ta", "note": "The lattice lengths are the unstrained crystal's, and the bare levels the strained film's.", "hse06_gap_eV": 4.69, "r2scan_rvv10_gap_without_spin_orbit_coupling_eV": 3.68, "spin_orbit_coupling_included": true, "bare_ionisation_energy_eV": 8.73, "bare_electron_affinity_eV": 4.04}, "fit": "3 cells of Ta₂O₅(100) on 2 of BaSiN₂(010), with [001] along [100], in 84.8 Å² and 254 atoms; the film is strained by +4.4% and +1.6% in the plane and −1.7% along its normal", "values": {"valence_offset_eV": -4.14, "conduction_offset_eV": -3.59, "work_of_separation_J_per_m2": 0.64, "shortest_distance_across_A": 2.97, "interface_dipole_eV": 2.26, "alignment": "staggered (type II), with the lower conduction edge in Ta₂O₅ and the higher valence edge in BaSiN₂"}, "standard_errors": {"valence_offset_eV": 0.2, "conduction_offset_eV": 0.2, "interface_dipole_eV": 0.2}, "definitions": {"valence_offset_eV": "The film's valence edge less the substrate's.", "conduction_offset_eV": "The film's conduction edge less the substrate's.", "work_of_separation_J_per_m2": "The energy to part the interface into two relaxed slabs, with the film still strained.", "shortest_distance_across_A": "The shortest distance between an atom of the substrate and one of the film.", "interface_dipole_eV": "How far joining raises the film's levels against the substrate's, from where a common vacuum level puts them.", "standard_errors": "Rough allowances for tied endings, a field in a slab, charge in r²SCAN's bands or a semimetal's gap on the k-mesh. They aren't statistical, and leave out the method's own error."}, "search": ["the learned potential PET-MAD, with D3's dispersion, relaxed 32 placings, and has a work of separation of 0.92 J/m² for this one", "BaSiN₂ ends, before relaxing and in one cell of its face, in Ba₂, N₄ at 0.7 Å, Si₂ at 1.3 Å, Si₂ at 2.4 Å", "Ta₂O₅ ends, before relaxing and in one cell of its face, in O₂, Ta₂ at 0.8 Å, O₂ at 1.2 Å, O₂ at 2.5 Å"], "other_endings": [], "bonding": "shortest distance across 2.97 Å (O–Ba, the film's atom first); contacts within 1.17 times their covalent radii and 0.7 Å of both atoms' shortest: O–Ba 14.1 per nm² at 2.97–3.24 Å, Ta–Ba 2.4 per nm² at 3.43 Å", "structure": {"cell_A": [[5.599, 0.0, 0.0], [0.0, 15.148, 0.0], [0.0, 0.0, 53.76]], "symbols": "Ba Ba N N N N Si Si Si Si N N N N Ba Ba Ba Ba N N N N Si Si Si Si N N N N Ba Ba Ba Ba N N N N Si Si Si Si N N N N Ba Ba Ba Ba N N N N Si Si Si Si N N N N Ba Ba Ba Ba N N N N Si Si Si Si N N N N Ba Ba Ba Ba N N N N Si Si Si Si N N N N Ba Ba Ba Ba N N N N Si Si Si Si N N N N Ba Ba Ba Ba N N N N Si Si Si Si N N N N Ba Ba O O Ta Ta O O O O O O Ta Ta O O O O Ta Ta O O O O O O Ta Ta O O O O Ta Ta O O O O O O Ta Ta O O O O Ta Ta O O O O O O Ta Ta O O O O Ta Ta O O O O O O Ta Ta O O O O Ta Ta O O O O O O Ta Ta O O O O Ta Ta O O O O O O Ta Ta O O O O Ta Ta O O O O O O Ta Ta O O O O Ta Ta O O O O O O Ta Ta O O", "substrate_atoms": 128, "positions_from_the_learned_potential_A": [[2.8, 0.37, 6.63], [0.0, 3.43, 6.62], [2.8, 3.13, 7.34], [5.6, 0.67, 7.34], [1.4, 5.69, 7.42], [4.2, 5.69, 7.42], [2.8, 4.82, 7.9], [0.0, 6.56, 7.9], [2.8, 2.72, 9.07], [0.0, 1.09, 9.06], [4.2, 1.9, 9.63], [1.4, 1.9, 9.63], [2.8, 4.39, 9.64], [0.0, 6.99, 9.63], [2.8, 7.06, 10.36], [0.0, 4.32, 10.36], [0.0, 0.49, 12.31], [2.8, 3.3, 12.31], [0.0, 3.18, 13.02], [2.8, 0.61, 13.02], [4.2, 5.68, 13.07], [1.4, 5.68, 13.07], [0.0, 4.85, 13.62], [2.8, 6.51, 13.62], [5.6, 2.72, 14.74], [2.8, 1.06, 14.74], [1.4, 1.89, 15.28], [4.2, 1.89, 15.28], [0.0, 4.4, 15.33], [2.8, 6.96, 15.33], [5.6, 7.08, 16.05], [2.8, 4.28, 16.05], [2.8, 0.49, 17.99], [0.0, 3.3, 17.99], [2.8, 3.18, 18.71], [0.0, 0.61, 18.71], [1.4, 5.68, 18.76], [4.2, 5.68, 18.76], [2.8, 4.85, 19.3], [0.0, 6.51, 19.3], [2.8, 2.72, 20.42], [5.6, 1.06, 20.42], [4.2, 1.89, 20.97], [1.4, 1.89, 20.97], [2.8, 4.4, 21.02], [0.0, 6.96, 21.02], [2.8, 7.08, 21.73], [5.6, 4.28, 21.73], [0.01, 0.54, 23.69], [2.8, 3.26, 23.75], [0.0, 3.21, 24.39], [2.81, 0.58, 24.35], [4.2, 5.66, 24.41], [1.4, 5.68, 24.41], [0.01, 4.88, 25.0], [2.81, 6.47, 25.0], [0.01, 2.76, 26.13], [2.81, 1.0, 26.1], [1.41, 1.88, 26.53], [4.21, 1.88, 26.54], [0.01, 4.43, 26.71], [2.81, 6.91, 26.71], [0.05, 7.12, 27.64], [2.85, 4.22, 27.64], [2.8, 7.94, 6.63], [0.0, 11.01, 6.62], [2.8, 10.71, 7.34], [5.6, 8.24, 7.34], [1.4, 13.26, 7.42], [4.2, 13.26, 7.42], [2.8, 12.39, 7.9], [0.0, 14.13, 7.9], [2.8, 10.29, 9.07], [0.0, 8.66, 9.06], [4.2, 9.47, 9.63], [1.4, 9.48, 9.63], [2.8, 11.97, 9.64], [0.0, 14.56, 9.63], [2.8, 14.63, 10.36], [0.0, 11.89, 10.36], [0.0, 8.07, 12.31], [2.8, 10.87, 12.31], [0.0, 10.75, 13.02], [2.8, 8.19, 13.02], [4.2, 13.25, 13.07], [1.4, 13.25, 13.07], [0.0, 12.42, 13.62], [2.8, 14.09, 13.62], [5.6, 10.3, 14.74], [2.8, 8.64, 14.74], [1.4, 9.47, 15.28], [4.2, 9.47, 15.28], [0.0, 11.97, 15.33], [2.8, 14.54, 15.33], [5.6, 14.66, 16.05], [2.8, 11.85, 16.05], [2.8, 8.07, 17.99], [0.0, 10.87, 17.99], [2.8, 10.75, 18.71], [0.0, 8.19, 18.71], [1.4, 13.25, 18.76], [4.2, 13.25, 18.76], [2.8, 12.42, 19.3], [0.0, 14.09, 19.3], [2.8, 10.3, 20.42], [5.6, 8.64, 20.42], [4.2, 9.47, 20.97], [1.4, 9.47, 20.97], [2.8, 11.97, 21.02], [0.0, 14.54, 21.02], [2.8, 14.66, 21.73], [5.6, 11.85, 21.73], [0.0, 8.08, 23.75], [2.81, 10.8, 23.69], [0.01, 10.76, 24.35], [2.8, 8.13, 24.39], [4.2, 13.24, 24.33], [1.4, 13.25, 24.33], [0.01, 12.45, 24.93], [2.81, 14.04, 24.93], [0.01, 10.34, 26.1], [2.81, 8.58, 26.13], [1.41, 9.46, 26.54], [4.22, 9.46, 26.53], [0.01, 12.02, 26.63], [2.8, 14.47, 26.63], [0.0, 14.8, 27.43], [2.8, 11.69, 27.43], [1.19, 10.75, 47.14], [3.98, 0.63, 47.14], [5.38, 11.9, 46.45], [2.58, 14.61, 46.45], [3.96, 13.25, 46.53], [1.16, 13.28, 46.53], [2.61, 15.13, 44.63], [5.41, 11.39, 44.64], [4.47, 13.51, 43.27], [1.67, 12.99, 43.26], [2.99, 14.49, 42.88], [0.18, 12.01, 42.88], [1.1, 0.29, 42.14], [3.91, 11.06, 42.13], [2.8, 13.59, 41.01], [5.59, 12.91, 41.01], [0.92, 14.54, 40.26], [3.73, 11.98, 40.26], [5.04, 0.36, 39.87], [2.24, 10.99, 39.88], [4.18, 12.66, 38.53], [1.34, 13.84, 38.53], [0.47, 10.99, 37.18], [3.27, 0.37, 37.17], [4.59, 11.96, 36.79], [1.78, 14.51, 36.79], [2.71, 12.91, 36.05], [5.52, 13.59, 36.04], [4.41, 11.06, 34.9], [1.6, 0.29, 34.91], [2.49, 12.02, 34.26], [5.29, 14.47, 34.25], [1.02, 12.98, 33.76], [3.82, 13.51, 33.77], [0.17, 0.12, 32.55], [2.97, 11.22, 32.55], [1.72, 13.32, 30.8], [4.52, 13.17, 30.79], [0.22, 14.58, 30.85], [3.02, 11.91, 30.85], [4.37, 0.48, 30.02], [1.57, 10.86, 30.02], [1.19, 0.65, 47.14], [3.98, 5.67, 47.14], [5.38, 1.8, 46.45], [2.58, 4.51, 46.45], [3.96, 3.15, 46.53], [1.16, 3.18, 46.53], [2.61, 5.03, 44.63], [5.41, 1.29, 44.64], [4.47, 3.41, 43.27], [1.67, 2.9, 43.26], [2.99, 4.4, 42.88], [0.18, 1.91, 42.88], [1.1, 5.34, 42.14], [3.91, 0.97, 42.13], [2.8, 3.49, 41.01], [5.59, 2.82, 41.01], [0.92, 4.44, 40.26], [3.73, 1.89, 40.26], [5.04, 5.41, 39.87], [2.24, 0.89, 39.88], [4.18, 2.56, 38.53], [1.34, 3.74, 38.53], [0.47, 0.89, 37.18], [3.27, 5.42, 37.17], [4.59, 1.87, 36.79], [1.78, 4.42, 36.79], [2.71, 2.81, 36.05], [5.52, 3.49, 36.04], [4.38, 0.95, 34.9], [1.59, 5.34, 34.85], [2.51, 1.91, 34.2], [5.32, 4.38, 34.17], [1.04, 2.88, 33.78], [3.84, 3.4, 33.79], [0.06, 4.89, 32.29], [2.91, 1.34, 32.36], [1.54, 3.12, 30.37], [4.29, 3.1, 30.24], [0.12, 4.43, 30.5], [2.95, 1.71, 30.55], [4.26, 5.66, 29.79], [1.51, 0.56, 29.9], [1.19, 5.7, 47.14], [3.98, 10.72, 47.14], [5.38, 6.85, 46.45], [2.58, 9.56, 46.45], [3.96, 8.2, 46.53], [1.16, 8.23, 46.53], [2.61, 10.08, 44.63], [5.41, 6.34, 44.64], [4.47, 8.46, 43.27], [1.67, 7.94, 43.26], [2.99, 9.44, 42.88], [0.18, 6.96, 42.88], [1.1, 10.39, 42.14], [3.91, 6.01, 42.13], [2.8, 8.54, 41.01], [5.59, 7.86, 41.01], [0.92, 9.49, 40.26], [3.73, 6.94, 40.26], [5.04, 10.46, 39.87], [2.24, 5.94, 39.88], [4.18, 7.61, 38.53], [1.34, 8.79, 38.53], [0.47, 5.94, 37.18], [3.27, 10.47, 37.17], [4.59, 6.92, 36.79], [1.78, 9.46, 36.79], [2.71, 7.86, 36.05], [5.52, 8.54, 36.04], [4.4, 6.01, 34.85], [1.57, 10.39, 34.9], [2.52, 6.96, 34.17], [5.31, 9.43, 34.2], [1.04, 7.94, 33.79], [3.84, 8.46, 33.78], [0.12, 10.01, 32.36], [2.86, 6.45, 32.3], [1.5, 8.24, 30.24], [4.34, 8.22, 30.37], [0.15, 9.63, 30.55], [2.92, 6.91, 30.5], [4.32, 10.78, 29.9], [1.46, 5.68, 29.79]], "relaxed_positions_A": [[2.8, 0.37, 6.63], [0.0, 3.43, 6.62], [2.8, 3.13, 7.34], [5.6, 0.67, 7.34], [1.4, 5.69, 7.42], [4.2, 5.69, 7.42], [2.8, 4.82, 7.9], [0.0, 6.56, 7.9], [2.8, 2.72, 9.07], [0.0, 1.09, 9.06], [4.2, 1.9, 9.63], [1.4, 1.9, 9.63], [2.8, 4.39, 9.64], [0.0, 6.99, 9.63], [2.8, 7.06, 10.36], [0.0, 4.32, 10.36], [0.0, 0.49, 12.31], [2.8, 3.3, 12.31], [0.0, 3.18, 13.02], [2.8, 0.61, 13.02], [4.2, 5.68, 13.07], [1.4, 5.68, 13.07], [0.0, 4.85, 13.62], [2.8, 6.51, 13.62], [5.6, 2.72, 14.74], [2.8, 1.06, 14.74], [1.4, 1.89, 15.28], [4.2, 1.89, 15.28], [0.0, 4.4, 15.33], [2.8, 6.96, 15.33], [5.6, 7.08, 16.05], [2.8, 4.28, 16.05], [2.8, 0.49, 17.99], [0.0, 3.3, 17.99], [2.8, 3.18, 18.71], [0.0, 0.61, 18.71], [1.4, 5.68, 18.76], [4.2, 5.68, 18.76], [2.8, 4.85, 19.3], [0.0, 6.51, 19.3], [2.8, 2.72, 20.42], [5.6, 1.06, 20.42], [4.2, 1.89, 20.97], [1.4, 1.89, 20.97], [2.8, 4.4, 21.02], [0.0, 6.96, 21.02], [2.8, 7.08, 21.73], [5.6, 4.28, 21.73], [0.01, 0.54, 23.67], [2.8, 3.27, 23.73], [0.01, 3.22, 24.42], [2.82, 0.58, 24.36], [4.21, 5.67, 24.46], [1.41, 5.68, 24.46], [0.01, 4.87, 25.03], [2.81, 6.48, 25.03], [0.02, 2.76, 26.15], [2.82, 1.01, 26.11], [1.42, 1.88, 26.54], [4.21, 1.88, 26.56], [0.02, 4.42, 26.75], [2.82, 6.93, 26.75], [0.04, 7.14, 27.57], [2.84, 4.2, 27.57], [2.8, 7.94, 6.63], [0.0, 11.01, 6.62], [2.8, 10.71, 7.34], [5.6, 8.24, 7.34], [1.4, 13.26, 7.42], [4.2, 13.26, 7.42], [2.8, 12.39, 7.9], [0.0, 14.13, 7.9], [2.8, 10.29, 9.07], [0.0, 8.66, 9.06], [4.2, 9.47, 9.63], [1.4, 9.48, 9.63], [2.8, 11.97, 9.64], [0.0, 14.56, 9.63], [2.8, 14.63, 10.36], [0.0, 11.89, 10.36], [0.0, 8.07, 12.31], [2.8, 10.87, 12.31], [0.0, 10.75, 13.02], [2.8, 8.19, 13.02], [4.2, 13.25, 13.07], [1.4, 13.25, 13.07], [0.0, 12.42, 13.62], [2.8, 14.09, 13.62], [5.6, 10.3, 14.74], [2.8, 8.64, 14.74], [1.4, 9.47, 15.28], [4.2, 9.47, 15.28], [0.0, 11.97, 15.33], [2.8, 14.54, 15.33], [5.6, 14.66, 16.05], [2.8, 11.85, 16.05], [2.8, 8.07, 17.99], [0.0, 10.87, 17.99], [2.8, 10.75, 18.71], [0.0, 8.19, 18.71], [1.4, 13.25, 18.76], [4.2, 13.25, 18.76], [2.8, 12.42, 19.3], [0.0, 14.09, 19.3], [2.8, 10.3, 20.42], [5.6, 8.64, 20.42], [4.2, 9.47, 20.97], [1.4, 9.47, 20.97], [2.8, 11.97, 21.02], [0.0, 14.54, 21.02], [2.8, 14.66, 21.73], [5.6, 11.85, 21.73], [0.0, 8.08, 23.74], [2.81, 10.82, 23.67], [0.02, 10.77, 24.36], [2.81, 8.13, 24.42], [4.21, 13.24, 24.35], [1.41, 13.25, 24.35], [0.01, 12.44, 24.94], [2.81, 14.05, 24.94], [0.02, 10.34, 26.11], [2.82, 8.59, 26.15], [1.41, 9.47, 26.56], [4.22, 9.46, 26.54], [0.02, 12.02, 26.64], [2.82, 14.48, 26.64], [0.01, 14.8, 27.36], [2.81, 11.7, 27.36], [1.17, 10.75, 47.08], [3.97, 0.62, 47.08], [5.36, 11.9, 46.39], [2.56, 14.61, 46.39], [3.94, 13.24, 46.47], [1.14, 13.27, 46.47], [2.59, 15.12, 44.57], [5.39, 11.38, 44.58], [4.45, 13.51, 43.21], [1.65, 12.99, 43.2], [2.97, 14.49, 42.82], [0.16, 12.01, 42.82], [1.08, 0.29, 42.08], [3.89, 11.06, 42.07], [2.78, 13.59, 40.95], [5.57, 12.91, 40.95], [0.9, 14.54, 40.2], [3.71, 11.98, 40.2], [5.02, 0.36, 39.81], [2.22, 10.99, 39.82], [4.16, 12.66, 38.47], [1.32, 13.84, 38.47], [0.45, 10.99, 37.12], [3.25, 0.37, 37.11], [4.57, 11.96, 36.73], [1.76, 14.51, 36.73], [2.69, 12.91, 35.99], [5.5, 13.59, 35.98], [4.41, 11.06, 34.85], [1.6, 0.28, 34.85], [2.51, 12.01, 34.19], [5.31, 14.48, 34.18], [1.03, 12.99, 33.71], [3.83, 13.5, 33.72], [0.14, 0.14, 32.48], [2.94, 11.21, 32.48], [1.68, 13.31, 30.78], [4.48, 13.18, 30.78], [0.19, 14.58, 30.78], [2.99, 11.91, 30.78], [4.35, 0.47, 29.94], [1.55, 10.87, 29.94], [1.17, 0.65, 47.08], [3.97, 5.67, 47.08], [5.36, 1.8, 46.39], [2.56, 4.51, 46.39], [3.94, 3.15, 46.47], [1.14, 3.18, 46.47], [2.59, 5.03, 44.57], [5.39, 1.29, 44.58], [4.45, 3.41, 43.21], [1.65, 2.89, 43.2], [2.97, 4.39, 42.82], [0.16, 1.91, 42.82], [1.08, 5.34, 42.08], [3.89, 0.96, 42.07], [2.78, 3.49, 40.95], [5.57, 2.81, 40.95], [0.9, 4.44, 40.2], [3.71, 1.89, 40.2], [5.02, 5.41, 39.81], [2.22, 0.89, 39.82], [4.16, 2.56, 38.47], [1.32, 3.74, 38.47], [0.45, 0.89, 37.12], [3.25, 5.42, 37.11], [4.57, 1.87, 36.73], [1.76, 4.41, 36.73], [2.69, 2.81, 35.99], [5.5, 3.49, 35.98], [4.38, 0.96, 34.85], [1.59, 5.34, 34.81], [2.53, 1.91, 34.12], [5.34, 4.38, 34.09], [1.04, 2.89, 33.73], [3.84, 3.39, 33.74], [0.04, 4.88, 32.22], [2.89, 1.33, 32.29], [1.52, 3.11, 30.32], [4.27, 3.1, 30.2], [0.1, 4.43, 30.41], [2.93, 1.7, 30.46], [4.25, 5.66, 29.74], [1.49, 0.54, 29.83], [1.17, 5.7, 47.08], [3.97, 10.72, 47.08], [5.36, 6.85, 46.39], [2.56, 9.56, 46.39], [3.94, 8.2, 46.47], [1.14, 8.23, 46.47], [2.59, 10.08, 44.57], [5.39, 6.34, 44.58], [4.45, 8.46, 43.21], [1.65, 7.94, 43.2], [2.97, 9.44, 42.82], [0.16, 6.96, 42.82], [1.08, 10.39, 42.08], [3.89, 6.01, 42.07], [2.78, 8.54, 40.95], [5.57, 7.86, 40.95], [0.9, 9.49, 40.2], [3.71, 6.93, 40.2], [5.02, 10.46, 39.81], [2.22, 5.94, 39.82], [4.16, 7.61, 38.47], [1.32, 8.79, 38.47], [0.45, 5.94, 37.12], [3.25, 10.47, 37.11], [4.57, 6.91, 36.73], [1.76, 9.46, 36.73], [2.69, 7.86, 35.99], [5.5, 8.54, 35.98], [4.4, 6.01, 34.81], [1.57, 10.39, 34.86], [2.54, 6.96, 34.09], [5.34, 9.43, 34.12], [1.04, 7.95, 33.73], [3.84, 8.46, 33.73], [0.09, 10.01, 32.28], [2.84, 6.46, 32.22], [1.47, 8.25, 30.21], [4.32, 8.23, 30.32], [0.13, 9.65, 30.46], [2.9, 6.91, 30.41], [4.29, 10.8, 29.83], [1.45, 5.68, 29.74]], "largest_force_eV_per_A": 0.048}, "notes_on_the_results": {"warnings": ["Alone, the slab of BaSiN₂ has states deep in its gap, as a face that isn't fully reconstructed does. Its bare levels, the dipole and the work may therefore be far from a real surface's, and so may the line-up where the crystals hardly bond.", "The slab of Ta₂O₅ carries a field, by which its levels are put 0.24 eV lower at the interface than in its middle. The values are less sure for that.", "In r²SCAN's narrower gaps the two crystals' bands overlap, so charge that passes between them may make the offsets too small."]}, "run_times": ["structure search with the learned potential PET-MAD and D3 (254 atoms): 536 s on 16 vCPUs (AMD EPYC).", "r²SCAN+rVV10 potentials and edges of a bulk crystal in our DFT code, 2 runs (14 to 16 atoms): 5 to 9 s each on 16 vCPUs (AMD EPYC, Intel Xeon).", "HSE06 band edges of a bulk crystal in our DFT code, 2 runs (14 to 16 atoms): 10 to 11 s each on 16 vCPUs (AMD EPYC, Intel Xeon).", "r²SCAN+rVV10 relaxation of a slab in our DFT code, 3 runs (126 to 254 atoms): 129 to 953 s each on 16 vCPUs (AMD EPYC, Intel Xeon).", "r²SCAN+rVV10 single point of a slab in our DFT code, 3 runs (126 to 254 atoms): 64 to 467 s each on 16 vCPUs (AMD EPYC)."]}